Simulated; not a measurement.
{"formula": "ScZr2Rh9", "space_group": "P4/mmm", "property": "orbital make-up of the electronic states", "method": {"name": "r²SCAN, with Löwdin's projections of the states", "program": "our DFT code", "known_error": "In our tests on 61 crystals, our DFT code and VASP agreed within 0.05 eV on a centre and 1 point on a share nine times in ten, but another choice of orbitals often changes a share by 10 to 60% of itself, and typically moves a centre by 0.1 eV, or by 0.3 for an early metal's d and 0.7 for a metal's p."}, "notes": ["Our DFT code projects the states on free atoms' orbitals, made orthogonal by Löwdin's method, and our own script averages over energy, so counts and shares are approximate.", "A shell's centre is the mean energy of the middle 80% of its filled states, over all its element's atoms, and its marks are the means around their 10% and 90% points. Its count includes its share of the bonds, so a formally empty shell has one too.", "Energies are from the Fermi level, and states are counted down to −12 eV, or −17 for Sc 3d and Zr 4d. A shell may have gaps between its marks, so its centre is a mean and needn't be a level. Weight in a distant band can pull a mark far out, and the centre too.", "Densities of states are of both spins, and are converged to about 5%, except beside narrow peaks and in dips. Those at the Fermi level are averaged over about 0.1 eV, so beside a steep edge they take in its tail.", "The rest of the states lies in shells that aren't named, such as most elements' outer s, or in no orbital, as between the atoms. Most metals' empty p shells aren't projected on, so their neighbours' counts and shares take in part of that weight.", "The d shell of Sc is wide enough to take in part of the neighbours' states, so its weight in the filled states and at the Fermi level can be too high."], "values": {"filled_shells": {"Sc 3d": {"electrons_per_atom": 1.8, "centre_eV": -2.49, "lower_mark_eV": -4.5, "upper_mark_eV": -0.5}, "Zr 4d": {"electrons_per_atom": 2.9, "centre_eV": -2.97, "lower_mark_eV": -4.9, "upper_mark_eV": -0.7}, "Rh 4d": {"electrons_per_atom": 8.3, "centre_eV": -2.59, "lower_mark_eV": -4.5, "upper_mark_eV": -0.8}}, "states_at_the_fermi_level_per_eV_per_atom": 0.91, "mean_states_per_eV_per_atom_in_ranges_from_the_fermi_level": {"−1.5 to 0 eV": 1.27, "−0.3 to 0 eV": 0.94, "0 to 0.3 eV": 0.77, "0 to 1.5 eV": 0.53}, "shares_at_the_fermi_level_percent": {"Rh 4d": 64, "Zr 4d": 11, "Sc 3d": 5, "the rest": 19}, "states_at_the_fermi_level_per_eV_per_atom_of_its_element": {"Sc 3d": 0.55, "Zr 4d": 0.61, "Rh 4d": 0.78}}, "structure": {"cell": {"a": 3.92, "c": 11.747}, "sites": [["Sc", "1a", 0, 0, 0], ["Zr", "2g", 0, 0, 0.3318], ["Rh", "1c", 0.5, 0.5, 0], ["Rh", "2e", 0, 0.5, 0.5], ["Rh", "2h", 0.5, 0.5, 0.333], ["Rh", "4i", 0, 0.5, 0.1653]], "relaxed_in": "r²SCAN", "starting_structure": "a guess, made by putting other elements into another crystal's structure, and relaxing or resizing it with learned potentials"}, "ground_state": {"method": "r²SCAN", "program": "our DFT code", "energy_above_hull_meV_per_atom": 2, "magnetic_order": "none"}, "notes_on_the_results": {"notes": ["Within 1.5 eV of the Fermi level the density of states, per eV and atom and averaged over about 0.1 eV, is highest (1.95) at −1.10 eV. Within 1.5 eV of the Fermi level it is lowest (0.043) at the upper end of that range."]}, "run_times": {"this_property": ["Our DFT code, r²SCAN single point with density of states (12 atoms, 243 k-points, 1,734-point k-mesh for the density of states): 19 s on 16 vCPUs (AMD EPYC)."]}}